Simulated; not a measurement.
{"formula": "RaSrBr4", "space_group": "R-3m", "property": "orbital make-up of the electronic states", "method": {"name": "r²SCAN+rVV10, with Löwdin's projections of the states", "program": "our DFT code", "known_error": "In our tests on 61 crystals, our DFT code and VASP agreed within 0.05 eV on a centre and 1 point on a share nine times in ten, but another choice of orbitals often changes a share by 10 to 60% of itself, and typically moves a centre by 0.1 eV, or by 0.3 for an early metal's d and 0.7 for a metal's p."}, "notes": ["Our DFT code projects the states on free atoms' orbitals, made orthogonal by Löwdin's method, and our own script averages over energy, so counts and shares are approximate.", "A shell's centre is the mean energy of the middle 80% of its filled states, over all its element's atoms, and its marks are the means around their 10% and 90% points. Its count includes its share of the bonds, so a formally empty shell has one too.", "Energies are from the valence-band top, and states are counted down to −17 eV. A shell may have gaps between its marks, so its centre is a mean and needn't be a level. Weight in a distant band can pull a mark far out, and the centre too.", "The shares of the highest filled and the lowest empty state are means over any states that are degenerate with them. Those within 0.3 eV can differ, since a flatter band nearby can outweigh that state.", "The empty d shells of Ra and Sr are projected on for the shares, and not for the counts.", "The d shells of Ra and Sr are wide enough to take in part of the neighbours' states, so their weight in the filled states can be too high.", "These states are calculated without spin–orbit coupling, which would split Br 4p.", "The remaining notes are on the crystal's structure and ground state.", "Nearly all the compounds of Ra from which the hull is built are copies of like elements' compounds, so a missing competing phase is likelier than usual.", "The gap of a halide in r²SCAN+rVV10 is typically 25 to 35% too narrow, by our tests."], "caution": "Some of these results are doubtful; see the notes after them.", "values": {"filled_shells": {"Br 4p": {"electrons_per_atom": 5.8, "centre_eV": -1.27, "lower_mark_eV": -2.2, "upper_mark_eV": -0.3}}, "shares_within_0.3_eV_of_the_valence_band_top_percent": {"Br 4p": 96, "Sr 4d": 2, "Ra 6d": 1, "the rest": 1}, "shares_within_0.3_eV_of_the_conduction_band_bottom_percent": {"Br 4p": 2, "the rest": 97}, "shares_of_the_highest_filled_state_percent": {"Br 4p": 99, "the rest": 1}, "shares_of_the_lowest_empty_state_percent": {"the rest": 100}}, "structure": {"cell": {"a": 5.391, "c": 26.189}, "sites": [["Ra", "3a", 0, 0, 0], ["Sr", "3b", 0, 0, 0.5], ["Br", "6c", 0, 0, 0.1302], ["Br", "6c", 0, 0, 0.3802]], "relaxed_in": "r²SCAN+rVV10", "starting_structure": "a guess, made by putting other elements into another crystal's structure, with its cell estimated from like compounds, by learned potentials and a fit to DFT's volumes"}, "ground_state": {"method": "r²SCAN+rVV10", "program": "our DFT code", "energy_above_hull_meV_per_atom": 36, "magnetic_order": "none"}, "notes_on_the_results": {"notes": ["The rest of the states lies in shells that aren't named, such as most elements' outer s, or in no orbital, as between the atoms. At the conduction-band bottom it is so large that the named shells are a poor description. Most metals' empty p shells aren't projected on, so their neighbours' counts and shares take in part of that weight."]}, "run_times": {"this_property": ["Our DFT code, r²SCAN+rVV10 single point with density of states, 2 runs (6 atoms, 6×6×6 k-mesh, 12×12×12 k-mesh for the density of states): 9 to 26 s each on 16 vCPUs.", "Of these, the runs added for the analysis of the shells (methods run: r²SCAN+rVV10) used 2.4 vCPU-minutes.", "Of these, the runs added for the analysis of the band edges (methods run: r²SCAN+rVV10) used 6.9 vCPU-minutes.", "A calculation may also rest on runs that weren't added for it."]}}